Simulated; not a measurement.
{"series": "W clusters on bare monoclinic ZrO₂(-111)", "what_changes": "the number of atoms", "about": "These values are gathered from the members' own records, and the series may have further members that aren't given here. A pair of members is compared in the methods that have both. The methods disagree on it if two put it in opposite orders, each by more than any stated margin, and it's otherwise too close to tell if one is within that margin. Signs are counted likewise. A percentage is null where the mean size is within the margin. Agreement between methods doesn't show that they're right.", "quantities": [{"quantity": "binding of the last atom, against a lone adatom, in eV", "methods_and_checks": ["Slab DFT in our DFT code, on the lowest flat and heaped clusters that a search with learned potentials and DFT found. Each semilocal method relaxed those, and any hybrid's or VASP's values are single points. A positive binding is a gain. One that breaks or much stretches a bond of the slab counts as reacted, and is used only where no other was found, or where most clusters react. A cluster is heaped if an atom sits on top of others, or stands over 1.2 Å above one and clearly further from the slab, so an upright one counts. Any other is called flat, and can be tilted, puckered or even three-dimensional. Either may be a saddle. This method missed our own marks against measurements. In r²SCAN+rVV10, dimers' binding on metals had a median error of 47% (0.09 eV; always guessing the measured median gives 34%), too strong in 6 of 14, with the right sign in 10 of 11 changes over 0.1 eV. Lone atoms' binding, nearly all on metals, had a median error of 26% (0.53 eV; always guessing the measured median gives 15%), too strong in 21 of 26, with the right sign in 48 of 62 changes over 0.1 eV. Whether the flat cluster of six is the lower gave the observed wetting in 50 of 59 pairs, and wrongly said 'wets' in 9 and 'does not wet' in 0, while guessing that metals alone are wetted gets 50. No nitride, silica or passivated face was among these. The search can miss a form's lowest cluster, and the slab, its mesh or a sheet's cell can be too small. A search of twice the effort from another seed, on 25 random pairs whose surface mostly stays intact, ended over 0.1 eV lower for 8 of 129 structures and as much higher for 1 (by at most 1.2 eV, or 11% of that one's binding against free atoms). It found 6 forms that the first hadn't, and missed 3. With a denser mesh (and a metal one layer thicker) or a wider sheet, the binding per atom of 12 clusters of four against free atoms moved by at most 0.09 eV (2%). Heaped less flat moved by at most 0.11 eV (10% of its mean size), but for one case whose new search missed the lowest heap, by 2.0 eV."], "members": [{"member": "2 atoms", "note": "A reacted structure lies 0.6 eV lower in r²SCAN+rVV10. Its own record lists doubts.", "r²SCAN+rVV10": 2.97, "PBEsol": 2.93, "rev-vdW-DF2": 3.1, "HSE06+D3(BJ)": 2.83}, {"member": "3 atoms", "note": "A reacted structure lies 0.3 eV lower in r²SCAN+rVV10. Its own record lists doubts.", "r²SCAN+rVV10": 3.65, "PBEsol": 3.56, "rev-vdW-DF2": 3.43}, {"member": "4 atoms", "note": "Its own record lists doubts.", "r²SCAN+rVV10": 4.14, "PBEsol": 3.79, "rev-vdW-DF2": 3.94}, {"member": "5 atoms", "note": "Its own record lists doubts.", "r²SCAN+rVV10": 3.68, "PBEsol": 3.92, "rev-vdW-DF2": 3.8}, {"member": "6 atoms", "note": "Its own record lists doubts.", "r²SCAN+rVV10": 3.79, "PBEsol": 3.75, "rev-vdW-DF2": 3.69}], "agreement": {"margin": 0.05, "all methods": {"on_each_member's_sign": {"agree": 5, "disagree": 0}, "on_each_pair's_order": {"agree": 6, "disagree": 2, "too_close_to_tell": 2}}, "PBEsol against r²SCAN+rVV10": {"on_each_member's_sign": {"agree": 5, "disagree": 0}, "on_each_pair's_order": {"agree": 6, "disagree": 2, "too_close_to_tell": 2}, "mean_difference": -0.056, "mean_absolute_difference_as_percent_of_the_mean_size": 4.2, "mean_absolute_difference_in_changes_between_members_as_percent_of_their_mean_size": 49.6}, "rev-vdW-DF2 against r²SCAN+rVV10": {"on_each_member's_sign": {"agree": 5, "disagree": 0}, "on_each_pair's_order": {"agree": 8, "disagree": 1, "too_close_to_tell": 1}, "mean_difference": -0.054, "mean_absolute_difference_as_percent_of_the_mean_size": 4.2, "mean_absolute_difference_in_changes_between_members_as_percent_of_their_mean_size": 41.1}}}, {"quantity": "energy per atom over the bulk metal, in eV", "methods_and_checks": ["Slab DFT in our DFT code, on the lowest flat and heaped clusters that a search with learned potentials and DFT found. Each semilocal method relaxed those, and any hybrid's or VASP's values are single points. A positive binding is a gain. One that breaks or much stretches a bond of the slab counts as reacted, and is used only where no other was found, or where most clusters react. A cluster is heaped if an atom sits on top of others, or stands over 1.2 Å above one and clearly further from the slab, so an upright one counts. Any other is called flat, and can be tilted, puckered or even three-dimensional. Either may be a saddle. This method missed our own marks against measurements. In r²SCAN+rVV10, dimers' binding on metals had a median error of 47% (0.09 eV; always guessing the measured median gives 34%), too strong in 6 of 14, with the right sign in 10 of 11 changes over 0.1 eV. Lone atoms' binding, nearly all on metals, had a median error of 26% (0.53 eV; always guessing the measured median gives 15%), too strong in 21 of 26, with the right sign in 48 of 62 changes over 0.1 eV. Whether the flat cluster of six is the lower gave the observed wetting in 50 of 59 pairs, and wrongly said 'wets' in 9 and 'does not wet' in 0, while guessing that metals alone are wetted gets 50. No nitride, silica or passivated face was among these. The search can miss a form's lowest cluster, and the slab, its mesh or a sheet's cell can be too small. A search of twice the effort from another seed, on 25 random pairs whose surface mostly stays intact, ended over 0.1 eV lower for 8 of 129 structures and as much higher for 1 (by at most 1.2 eV, or 11% of that one's binding against free atoms). It found 6 forms that the first hadn't, and missed 3. With a denser mesh (and a metal one layer thicker) or a wider sheet, the binding per atom of 12 clusters of four against free atoms moved by at most 0.09 eV (2%). Heaped less flat moved by at most 0.11 eV (10% of its mean size), but for one case whose new search missed the lowest heap, by 2.0 eV."], "members": [{"member": "2 atoms", "note": "A reacted structure lies 0.6 eV lower in r²SCAN+rVV10. Its own record lists doubts.", "r²SCAN+rVV10": 4.42, "PBEsol": 4.29, "rev-vdW-DF2": 4.09}, {"member": "3 atoms", "note": "A reacted structure lies 0.3 eV lower in r²SCAN+rVV10. Its own record lists doubts.", "r²SCAN+rVV10": 3.7, "PBEsol": 3.59, "rev-vdW-DF2": 3.46}, {"member": "4 atoms", "note": "Its own record lists doubts.", "r²SCAN+rVV10": 3.22, "PBEsol": 3.18, "rev-vdW-DF2": 3.02}, {"member": "5 atoms", "note": "Its own record lists doubts.", "r²SCAN+rVV10": 3.02, "PBEsol": 2.91, "rev-vdW-DF2": 2.79}, {"member": "6 atoms", "note": "Its own record lists doubts.", "r²SCAN+rVV10": 2.87, "PBEsol": 2.76, "rev-vdW-DF2": 2.65}], "agreement": {"margin": 0.04, "all methods": {"on_each_member's_sign": {"agree": 5, "disagree": 0}, "on_each_pair's_order": {"agree": 10, "disagree": 0}}, "PBEsol against r²SCAN+rVV10": {"on_each_member's_sign": {"agree": 5, "disagree": 0}, "on_each_pair's_order": {"agree": 10, "disagree": 0}, "mean_difference": -0.1, "mean_absolute_difference_as_percent_of_the_mean_size": 2.9, "mean_absolute_difference_in_changes_between_members_as_percent_of_their_mean_size": 4.8}, "rev-vdW-DF2 against r²SCAN+rVV10": {"on_each_member's_sign": {"agree": 5, "disagree": 0}, "on_each_pair's_order": {"agree": 10, "disagree": 0}, "mean_difference": -0.244, "mean_absolute_difference_as_percent_of_the_mean_size": 7.1, "mean_absolute_difference_in_changes_between_members_as_percent_of_their_mean_size": 7.4}}}, {"quantity": "heaped less flat, for the whole cluster (positive if flat is lower), in eV", "methods_and_checks": ["Slab DFT in our DFT code, on the lowest flat and heaped clusters that a search with learned potentials and DFT found. Each semilocal method relaxed those, and any hybrid's or VASP's values are single points. A positive binding is a gain. One that breaks or much stretches a bond of the slab counts as reacted, and is used only where no other was found, or where most clusters react. A cluster is heaped if an atom sits on top of others, or stands over 1.2 Å above one and clearly further from the slab, so an upright one counts. Any other is called flat, and can be tilted, puckered or even three-dimensional. Either may be a saddle. This method missed our own marks against measurements. In r²SCAN+rVV10, dimers' binding on metals had a median error of 47% (0.09 eV; always guessing the measured median gives 34%), too strong in 6 of 14, with the right sign in 10 of 11 changes over 0.1 eV. Lone atoms' binding, nearly all on metals, had a median error of 26% (0.53 eV; always guessing the measured median gives 15%), too strong in 21 of 26, with the right sign in 48 of 62 changes over 0.1 eV. Whether the flat cluster of six is the lower gave the observed wetting in 50 of 59 pairs, and wrongly said 'wets' in 9 and 'does not wet' in 0, while guessing that metals alone are wetted gets 50. No nitride, silica or passivated face was among these. The search can miss a form's lowest cluster, and the slab, its mesh or a sheet's cell can be too small. A search of twice the effort from another seed, on 25 random pairs whose surface mostly stays intact, ended over 0.1 eV lower for 8 of 129 structures and as much higher for 1 (by at most 1.2 eV, or 11% of that one's binding against free atoms). It found 6 forms that the first hadn't, and missed 3. With a denser mesh (and a metal one layer thicker) or a wider sheet, the binding per atom of 12 clusters of four against free atoms moved by at most 0.09 eV (2%). Heaped less flat moved by at most 0.11 eV (10% of its mean size), but for one case whose new search missed the lowest heap, by 2.0 eV."], "members": [{"member": "3 atoms", "note": "A reacted structure lies 0.3 eV lower in r²SCAN+rVV10. Its own record lists doubts.", "r²SCAN+rVV10": 0.52, "PBEsol": 0.55, "rev-vdW-DF2": 0.38}, {"member": "4 atoms", "note": "Its own record lists doubts.", "r²SCAN+rVV10": 0.18, "PBEsol": 0.03, "rev-vdW-DF2": 0.07, "HSE06+D3(BJ)": 0.32}, {"member": "5 atoms", "note": "Its own record lists doubts.", "r²SCAN+rVV10": -1.11, "PBEsol": -1.26, "rev-vdW-DF2": -1.16}, {"member": "6 atoms", "note": "Its own record lists doubts.", "r²SCAN+rVV10": -1.52, "PBEsol": -1.57, "rev-vdW-DF2": -1.36, "HSE06+D3(BJ)": -1.01}], "agreement": {"margin": 0.05, "all methods": {"on_each_member's_sign": {"agree": 3, "disagree": 0, "too_close_to_tell": 1}, "on_each_pair's_order": {"agree": 6, "disagree": 0}}, "PBEsol against r²SCAN+rVV10": {"on_each_member's_sign": {"agree": 3, "disagree": 0, "too_close_to_tell": 1}, "on_each_pair's_order": {"agree": 6, "disagree": 0}, "mean_difference": -0.08, "mean_absolute_difference_as_percent_of_the_mean_size": 11.4, "mean_absolute_difference_in_changes_between_members_as_percent_of_their_mean_size": 8.6}, "rev-vdW-DF2 against r²SCAN+rVV10": {"on_each_member's_sign": {"agree": 4, "disagree": 0}, "on_each_pair's_order": {"agree": 6, "disagree": 0}, "mean_difference": -0.035, "mean_absolute_difference_as_percent_of_the_mean_size": 13.8, "mean_absolute_difference_in_changes_between_members_as_percent_of_their_mean_size": 13.0}, "HSE06+D3(BJ) against r²SCAN+rVV10": {"on_each_member's_sign": {"agree": 2, "disagree": 0}, "on_each_pair's_order": {"agree": 1, "disagree": 0}, "mean_difference": 0.325, "mean_absolute_difference_as_percent_of_the_mean_size": 38.2, "mean_absolute_difference_in_changes_between_members_as_percent_of_their_mean_size": 21.8}}}]}